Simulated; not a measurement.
{"formula": "Mg4IrSn", "space_group": "P-1", "property": "Bader charges", "method": {"name": "r²SCAN, with Bader's analysis of the density", "program": "our DFT code", "known_error": "In our tests on over 100 crystals, our DFT code's and VASP's mean charges of an element differed by 0.01 e in the median, and by about 0.3 e at most, in perchlorates, where our DFT code's match a calculation with all the electrons."}, "notes": ["A Bader charge is not an oxidation state: in a salt it's usually smaller, and in an alloy it also counts how the atoms share the space.", "Our own script averages the atoms' charges, and gives any maximum of the density on a bond between two like atoms of a non-metal or metalloid to those atoms.", "Electrons between the atoms, as in an electride, count as an atom's unless the density has a maximum there.", "The values leave out spin–orbit coupling."], "values": {"mean_charges_e": {"Mg": 1.47, "Ir": -3.17, "Sn": -2.73}, "mean_basin_volumes_Å3": {"Mg": 8.3, "Ir": 41.2, "Sn": 57.2}}, "structure": {"cell": {"a": 5.48, "b": 7.343, "c": 7.682, "alpha": 115.79, "beta": 102.98, "gamma": 96.32}, "sites": [["Mg", "2i", 0.0259, 0.2771, 0.4663], ["Mg", "2i", 0.1365, 0.2045, 0.8364], ["Mg", "2i", 0.3729, 0.63, 0.2691], ["Mg", "2i", 0.4321, 0.0808, 0.2245], ["Ir", "2i", 0.2734, 0.0037, 0.4972], ["Sn", "2i", 0.2211, 0.6551, 0.8762]], "relaxed_in": "r²SCAN", "starting_structure": "a guess, made by putting other elements into a known structure and scaling its cell"}, "ground_state": {"method": "r²SCAN", "program": "our DFT code", "energy_above_hull_meV_per_atom": 92, "magnetic_order": "none"}, "notes_on_the_results": {"notes": ["The remaining notes are on the crystal's structure and ground state.", "The crystal's relaxation began in space group C2/c with 12 atoms in the primitive cell, and didn't keep that symmetry."]}, "run_times": {"this_property": ["Our DFT code, r²SCAN single point with Bader charges (24 atoms, 180 k-points): 62 s on 16 vCPUs (AMD EPYC)."]}}